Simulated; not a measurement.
{"formula": "Mg3ZrNi4", "space_group": "P4/mmm", "property": "orbital make-up of the electronic states", "method": {"name": "r²SCAN, with Löwdin's projections of the states", "program": "our DFT code", "known_error": "In our tests on 61 crystals, our DFT code and VASP agreed within 0.05 eV on a centre and 1 point on a share nine times in ten, but another choice of orbitals often changes a share by 10 to 60% of itself, and typically moves a centre by 0.1 eV, or by 0.3 for an early metal's d and 0.7 for a metal's p."}, "notes": ["Our DFT code projects the states on free atoms' orbitals, made orthogonal by Löwdin's method, and our own script averages over energy, so counts and shares are approximate.", "A shell's centre is the mean energy of the middle 80% of its filled states, over all its element's atoms, and its marks are the means around their 10% and 90% points. Its count includes its share of the bonds, so a formally empty shell has one too.", "Energies are from the Fermi level, and states are counted down to −12 eV, or −17 for Zr 4d. A shell may have gaps between its marks, so its centre is a mean and needn't be a level. Weight in a distant band can pull a mark far out, and the centre too.", "Densities of states are of both spins, and are converged to about 5%, except beside narrow peaks and in dips. Those at the Fermi level are averaged over about 0.1 eV, so beside a steep edge they take in its tail."], "caution": "Some of these results are doubtful; see the notes after them.", "structure": {"cell": {"a": 3.113, "c": 12.105}, "sites": [["Mg", "1a", 0, 0, 0], ["Mg", "2g", 0, 0, 0.2429], ["Zr", "1b", 0, 0, 0.5], ["Ni", "2h", 0.5, 0.5, 0.1208], ["Ni", "2h", 0.5, 0.5, 0.3752]], "relaxed_in": "r²SCAN", "starting_structure": "a guess, made by putting other elements into a known structure and scaling its cell"}, "values": {"filled_shells": {"Zr 4d": {"electrons_per_atom": 3.3, "centre_eV": -2.82, "lower_mark_eV": -4.4, "upper_mark_eV": -0.7}, "Ni 3d": {"electrons_per_atom": 9.0, "centre_eV": -1.9, "lower_mark_eV": -3.0, "upper_mark_eV": -1.0}}, "states_at_the_fermi_level_per_eV_per_atom": 0.44, "mean_states_per_eV_per_atom_in_ranges_from_the_fermi_level": {"−1.5 to 0 eV": 1.13, "−0.3 to 0 eV": 0.56, "0 to 0.3 eV": 0.56, "0 to 1.5 eV": 0.56}, "shares_at_the_fermi_level_percent": {"Ni 3d": 43, "Zr 4d": 17, "the rest": 40}, "states_at_the_fermi_level_per_eV_per_atom_of_its_element": {"Zr 4d": 0.59, "Ni 3d": 0.37}}, "ground_state": {"method": "r²SCAN", "program": "our DFT code", "energy_above_hull_meV_per_atom": 130, "magnetic_order": "antiferromagnetic", "kind_of_order_is_decided_in_this_method": false}, "notes_on_the_results": {"notes": ["Within 1.5 eV of the Fermi level the density of states, per eV and atom and averaged over about 0.1 eV, is highest (2.67) at −1.35 eV. It stays above half of that from −2.73 to −1.02 eV, which reaches beyond those 1.5 eV. Within 1.5 eV of the Fermi level it is lowest (0.34) at the upper end of that range.", "The rest of the states lies in shells that aren't named, such as most elements' outer s, or in no orbital, as between the atoms. At the Fermi level it is so large that the named shells are a poor description. Most metals' empty p shells aren't projected on, so their neighbours' counts and shares take in part of that weight.", "The remaining notes are on the crystal's structure and ground state.", "The crystal's relaxation moved far from the starting structure.", "The magnetic order is undecided, since the lowest states are too close to rank with confidence. DFT often gives a metal weak moments that the real one lacks, so this one's may not be real."]}, "run_times": {"this_property": ["Our DFT code, r²SCAN single point with density of states (16 atoms, 363 k-points, 1,323-point k-mesh for the density of states, spin-polarised): 47 s on 16 vCPUs (AMD EPYC)."]}}